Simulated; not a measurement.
{"series": "Adsorption of N2O on wurtzite ZnO(10-10)", "what_changes": "how the surface is ended", "about": "These values are gathered from the members' own records, and the series may have further members that aren't given here. A pair of members is compared in the methods that have both. The methods disagree on it if two put it in opposite orders, each by more than any stated margin, and it's otherwise too close to tell if one is within that margin. Signs are counted likewise. A percentage is null where the mean size is within the margin. Agreement between methods doesn't show that they're right.", "quantities": [{"quantity": "adsorption energy, in eV", "methods_and_checks": ["Plane-wave PAW DFT, with one adsorbate in a periodic slab's cell. A learned potential proposed the poses, r²SCAN+rVV10 relaxed the best, and the other functionals took its lowest structure, which they relaxed again on metals and left as it was elsewhere, so another form may be lower in them. Each value is for the lowest structure found in which the adsorbate stays whole, counted from the clean slab and the free adsorbate, and is negative for binding. A member that reacted in every start, or in effect in its lowest structure, is missing. Reactions weren't searched for and no barrier was calculated, so a member with no remark on a lower product may be only metastable too. Members can also differ in their cell, as each one's coverage shows, and unlike surfaces in their slab's thickness and in how fully they're ended."], "members": [{"member": "bare wurtzite ZnO(10-10)", "note": "0.7 per nm²; N bonded to the surface's Zn at 2.21 Å", "r²SCAN+rVV10": -0.54, "rev-vdW-DF2": -0.41, "RPBE-D3": -0.36, "HSE06-D3": -0.46, "ωB97M-V": -0.46}, {"member": "fluorinated wurtzite ZnO(10-10), with 11.9 F per nm²", "note": "0.7 per nm²; no bond to the surface; counted from a metastable form of the clean slab; its class is unchecked against measurements", "r²SCAN+rVV10": -0.37, "rev-vdW-DF2": -0.21, "RPBE-D3": -0.19, "HSE06-D3": -0.27, "ωB97M-V": -0.38}, {"member": "hydroxylated wurtzite ZnO(10-10), with 3.0 terminal OH, 3.0 bridging OH and 3.0 H₂O per nm²", "note": "0.7 per nm²; no bond to the surface; its class is unchecked against measurements", "r²SCAN+rVV10": -0.37, "rev-vdW-DF2": -0.26, "RPBE-D3": -0.29, "HSE06-D3": -0.29, "ωB97M-V": -0.33}], "agreement": {"margin": 0.05, "all methods": {"on_each_member's_sign": {"agree": 3, "disagree": 0}, "on_each_pair's_order": {"agree": 2, "disagree": 0, "too_close_to_tell": 1}}, "rev-vdW-DF2 against r²SCAN+rVV10": {"on_each_member's_sign": {"agree": 3, "disagree": 0}, "on_each_pair's_order": {"agree": 2, "disagree": 0, "too_close_to_tell": 1}, "mean_difference": 0.133, "mean_absolute_difference_as_percent_of_the_mean_size": 31.2, "mean_absolute_difference_in_changes_between_members_as_percent_of_their_mean_size": 29.4}, "RPBE-D3 against r²SCAN+rVV10": {"on_each_member's_sign": {"agree": 3, "disagree": 0}, "on_each_pair's_order": {"agree": 2, "disagree": 0, "too_close_to_tell": 1}, "mean_difference": 0.147, "mean_absolute_difference_as_percent_of_the_mean_size": 34.4, "mean_absolute_difference_in_changes_between_members_as_percent_of_their_mean_size": 58.8}, "HSE06-D3 against r²SCAN+rVV10": {"on_each_member's_sign": {"agree": 3, "disagree": 0}, "on_each_pair's_order": {"agree": 2, "disagree": 0, "too_close_to_tell": 1}, "mean_difference": 0.0867, "mean_absolute_difference_as_percent_of_the_mean_size": 20.3, "mean_absolute_difference_in_changes_between_members_as_percent_of_their_mean_size": 11.8}, "ωB97M-V against r²SCAN+rVV10": {"on_each_member's_sign": {"agree": 3, "disagree": 0}, "on_each_pair's_order": {"agree": 2, "disagree": 0, "too_close_to_tell": 1}, "mean_difference": 0.0367, "mean_absolute_difference_as_percent_of_the_mean_size": 10.2, "mean_absolute_difference_in_changes_between_members_as_percent_of_their_mean_size": 52.9}}}]}